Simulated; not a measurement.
{"series": "The 180° wall on (100), with the tetragonal pattern kept and the polar layers in register, moving so that each oxygen stays within its own tetrahedron of cations, in bulk ZrO₂ that is strained across its polar axis", "what_changes": "the strain along b", "about": "These values are gathered from the members' own records, and the series may have further members that aren't given here. A pair of members is compared in the methods that have both. The methods disagree on it if two put it in opposite orders, each by more than any stated margin, and it's otherwise too close to tell if one is within that margin. Signs are counted likewise. A percentage is null where the mean size is within the margin. Agreement between methods doesn't show that they're right.", "quantities": [{"quantity": "the wall's energy, in mJ/m²", "methods_and_checks": ["Plane-wave PAW DFT at 0 K in the DFT code. r²SCAN+rVV10, r²SCAN and PBEsol each have their own structures, and the LDA and HSE06 are single points on the first's, scaled to their own lattices. No directly measured wall energy was found to check these against."], "members": [{"member": "−3%", "r²SCAN+rVV10": 307.2, "r²SCAN": 277.7, "PBEsol": 270.0, "LDA": 289.1, "HSE06": 250.5}, {"member": "0%", "r²SCAN+rVV10": 214.8, "r²SCAN": 189.6, "PBEsol": 188.4, "LDA": 209.1, "HSE06": 168.3}, {"member": "+1.5%", "r²SCAN+rVV10": 184.8, "r²SCAN": 160.2, "PBEsol": 162.2, "LDA": 185.1, "HSE06": 140.2}, {"member": "+3%", "r²SCAN+rVV10": 160.9, "r²SCAN": 135.5, "PBEsol": 141.1, "LDA": 167.8, "HSE06": 115.9}], "agreement": {"margin": 2.0, "all methods": {"on_each_member's_sign": {"agree": 4, "disagree": 0}, "on_each_pair's_order": {"agree": 6, "disagree": 0}}, "r²SCAN against r²SCAN+rVV10": {"on_each_member's_sign": {"agree": 4, "disagree": 0}, "on_each_pair's_order": {"agree": 6, "disagree": 0}, "mean_difference": -26.2, "mean_absolute_difference_as_percent_of_the_mean_size": 12.1, "mean_absolute_difference_in_changes_between_members_as_percent_of_their_mean_size": 3.2}, "PBEsol against r²SCAN+rVV10": {"on_each_member's_sign": {"agree": 4, "disagree": 0}, "on_each_pair's_order": {"agree": 6, "disagree": 0}, "mean_difference": -26.5, "mean_absolute_difference_as_percent_of_the_mean_size": 12.2, "mean_absolute_difference_in_changes_between_members_as_percent_of_their_mean_size": 11.9}, "LDA against r²SCAN+rVV10": {"on_each_member's_sign": {"agree": 4, "disagree": 0}, "on_each_pair's_order": {"agree": 6, "disagree": 0}, "mean_difference": -4.15, "mean_absolute_difference_as_percent_of_the_mean_size": 3.6, "mean_absolute_difference_in_changes_between_members_as_percent_of_their_mean_size": 17.3}, "HSE06 against r²SCAN+rVV10": {"on_each_member's_sign": {"agree": 4, "disagree": 0}, "on_each_pair's_order": {"agree": 6, "disagree": 0}, "mean_difference": -48.2, "mean_absolute_difference_as_percent_of_the_mean_size": 22.2, "mean_absolute_difference_in_changes_between_members_as_percent_of_their_mean_size": 8.1}}}, {"quantity": "the barrier to one step of the whole wall, in mJ/m²", "methods_and_checks": ["Plane-wave PAW DFT at 0 K in the DFT code. r²SCAN+rVV10, r²SCAN and PBEsol each have their own structures, and the LDA and HSE06 are single points on the first's, scaled to their own lattices. These barriers are for a periodic cell, and none has been checked against a measurement. In AlN eight defects' effects on one changed by 100% of their mean size, on average, in a cell of twice the area."], "members": [{"member": "−3%", "r²SCAN+rVV10": 66.9, "r²SCAN": 69.6, "PBEsol": 78.6, "LDA": 75.5, "HSE06": 73.2}, {"member": "0%", "r²SCAN+rVV10": 63.5, "r²SCAN": 66.8, "PBEsol": 74.4, "LDA": 71.2, "HSE06": 73.2}, {"member": "+1.5%", "r²SCAN+rVV10": 67.5, "r²SCAN": 71.3, "PBEsol": 79.4, "LDA": 76.7, "HSE06": 79.1}, {"member": "+3%", "r²SCAN+rVV10": 75.6, "r²SCAN": 80.0, "PBEsol": 84.4, "LDA": 87.8, "HSE06": 89.8}], "agreement": {"margin": 2.0, "all methods": {"on_each_member's_sign": {"agree": 4, "disagree": 0}, "on_each_pair's_order": {"agree": 4, "disagree": 0, "too_close_to_tell": 2}}, "r²SCAN against r²SCAN+rVV10": {"on_each_member's_sign": {"agree": 4, "disagree": 0}, "on_each_pair's_order": {"agree": 5, "disagree": 0, "too_close_to_tell": 1}, "mean_difference": 3.55, "mean_absolute_difference_as_percent_of_the_mean_size": 5.2, "mean_absolute_difference_in_changes_between_members_as_percent_of_their_mean_size": 15.2}, "PBEsol against r²SCAN+rVV10": {"on_each_member's_sign": {"agree": 4, "disagree": 0}, "on_each_pair's_order": {"agree": 5, "disagree": 0, "too_close_to_tell": 1}, "mean_difference": 10.8, "mean_absolute_difference_as_percent_of_the_mean_size": 15.8, "mean_absolute_difference_in_changes_between_members_as_percent_of_their_mean_size": 27.4}, "LDA against r²SCAN+rVV10": {"on_each_member's_sign": {"agree": 4, "disagree": 0}, "on_each_pair's_order": {"agree": 5, "disagree": 0, "too_close_to_tell": 1}, "mean_difference": 9.43, "mean_absolute_difference_as_percent_of_the_mean_size": 13.8, "mean_absolute_difference_in_changes_between_members_as_percent_of_their_mean_size": 38.2}, "HSE06 against r²SCAN+rVV10": {"on_each_member's_sign": {"agree": 4, "disagree": 0}, "on_each_pair's_order": {"agree": 4, "disagree": 0, "too_close_to_tell": 2}, "mean_difference": 10.4, "mean_absolute_difference_as_percent_of_the_mean_size": 15.3, "mean_absolute_difference_in_changes_between_members_as_percent_of_their_mean_size": 69.4}}}]}